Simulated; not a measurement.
{"subject": "Diffusion of Cl in place of Si, with one Si vacancy, along the coincidence interface of tetragonal MoSi2(110) with N-terminated TiN(111)", "series": ["Vacancies, alone or with a guest, diffusing along the coincidence interface of tetragonal MoSi2(110) with N-terminated TiN(111), in which the moving element changes", "Diffusion of Cl in place of Si, with one Si vacancy, along interfaces of MoSi2 (C11b), in which the liner or cap changes"], "method": "Plane-wave PAW r²SCAN, at a cutoff of 510 eV, with no spin–orbit coupling, zero-point energy, tunnelling or entropy. The periodic cell has 141 sites and one defect, 9.0 Å from its images. Its size is fixed, as are the atoms at its second interface, 14.2 Å away through the MoSi2 and 9.4 Å on the other side. The perfect crystal's cell has 81 sites, and meshes that are about as dense. The perfect crystal's lowest form was also relaxed in r²SCAN in a cell of 432 sites. That changes its lowest energy by -0.29 eV in r²SCAN, -0.27 eV in PBEsol and -0.32 eV in RPBE, and the segregation energies count from there. The perfect crystal's barriers are still the smaller cell's. A learned potential proposed the defect's forms and the hops between them, some of several atoms at once, from 4.5 Å into the MoSi2, where heights are negative, to 1.0 Å beyond the interface. The guest wasn't tried on the sites of the TiN or inside that, where it may lie lower. An optimiser of ours then relaxed on r²SCAN's forces the forms that might be lowest, and the forms and saddles of the lowest routes, aiming at 0.03 eV/Å, on 6 k-points and with a Gaussian smearing of 0.25 eV. Those runs had no spin. It passed by those of the host's hops that the potential, corrected by the case's DFT results, put about 0.3 eV or more under their route's top. Hops in which atoms pass from site to site in a ring round the cell, or that take an antisite about half its width from the rest of the defect, were left out. Each relaxed hop was traced from end to end, in steps that move no atom by more than about 1 Å, so a short one may have no points but its ends and its top. No frequencies were calculated. Each energy is a single point on 35 k-points, with a search for lower electronic states, extrapolated from a smearing of 0.15 eV. There the program solves a few k-points and interpolates to the rest, and the search's trials take a coarser mesh. The other methods are such single points on r²SCAN's deciding structures, on 35 k-points, scaled to their own volume of MoSi2: PBEsol (480 eV, lengths × 0.9978) and RPBE (480 eV, lengths × 1.0101). Lengths, charges and moments are r²SCAN's. A route is a chain of hops that carries Cl on without end, at least partly along the named direction, and its migration barrier is its highest point over that defect's lowest form. A guest and its vacancy or extra atom travel together, within about half the cell's width, so routes on which they part are left out. Of the host's atoms only Si was sent from site to site, so forms and routes with antisites weren't sought, though any that turned up count. They could raise or lower the barrier. Each migration barrier counts from the lowest state in its own cell, so where the interface binds the mover it can have a higher one than the crystal and still carry more.", "known_errors": "In random cases without a gap, a second search, twice as hard and on another potential, changed the easiest direction's value by 0.03 eV on average (2% of the mean value), and by over 0.1 eV in 4 of 32, and the other direction's by 0.02 eV on average (1% of the mean value), and by over 0.1 eV in 3 of 32. In tests, mostly of metals' grain boundaries, a new search in a cell of about twice the area changed the easiest direction's value by 0.15 eV on average (8% of the mean value), and by over 0.1 eV in 7 of 12, and the other direction's by 0.13 eV on average (6% of the mean value), and by over 0.1 eV in 3 of 11. One ordered boundary or interface at 0 K isn't a real one, which is more disordered and has many routes. In MoSi2 and WSi2 a defect's energy can converge slowly with the cell's size. So a weak binding's sign may differ at a lower coverage. ", "lab_check": "This sort missed its lab check, of activation energies along wires' interfaces. Differences between liners or caps were off by 0.39 eV, or 128% of their measured size. Real liners and caps are often amorphous, and ours are crystals.", "clean_interface": {"method": "r²SCAN", "surface_cells_of_wire_and_partner": [4, 9], "angle_between_their_shortest_lattice_vectors_deg": 0.1, "wire_strain_percent": 0, "partner_principal_strains_percent": [0.9, 0.6], "wire_thickness_A": 14.2, "partner_thickness_A": 9.4, "wire_atoms_in_a_full_layer": 12, "wire_atoms_added_at_the_interface": 6, "wires_outer_layers": [{"atoms": 6, "spacing_from_the_partners_first_layer_A": 0.97}, {"atoms": 12, "spacing_from_the_partners_first_layer_A": 3.25}], "pairs_across_the_interface": {"Mo-N": {"shortest_A": 2.11, "within_2.7_A": {"pairs_per_nm2": 8.5, "mean_A": 2.15}}, "Mo-Ti": {"shortest_A": 2.66, "within_3.77_A": {"pairs_per_nm2": 8.5, "mean_A": 2.81}}, "Si-N": {"shortest_A": 1.81, "within_2.18_A": {"pairs_per_nm2": 16.9, "mean_A": 1.86}}, "Si-Ti": {"shortest_A": 2.41, "within_3.25_A": {"pairs_per_nm2": 14.1, "mean_A": 2.8}}}, "work_of_separation_J_m2": 3.15, "parted_face": "The faces keep the interface's own arrangement or number of atoms, so they aren't both perfect.", "work_of_adhesion_against_a_perfect_face_J_m2": 2.27, "work_of_parting_one_layer_within_the_wire_J_m2": 4.23, "found_by": "learned potentials' searches over translations and the number of the wire's formula units, with the lowest forms relaxed in r²SCAN. The orientation and termination were chosen, and the interface was kept sharp."}, "in_the_perfect_crystal": [{"defect": "Cl in place of Si, with one Si vacancy", "searched": {"PET-MAD": {"starts": 42, "forms": 12, "paths": 19}, "r²SCAN": {"forms": 3, "paths": 2}}, "forms": [{"form": "A", "Cl": {"neighbours_A": {"Mo": [2.43, 2.43, 2.43, 2.43]}, "next_atom_beyond_those_A": 3.02, "Voronoi_volume_A3": 16.5, "from_the_nearest_Si_site_A": 0.59, "Bader_charge_e": -0.71}, "emptiest_Si_site_before_it_was_emptied": {"neighbours_A": {"Si": [2.58, 2.63, 2.63, 2.63, 2.63, 3.2, 3.2, 3.2, 3.2], "Mo": [2.6, 2.6, 2.6, 2.6, 2.62]}, "next_atom_beyond_those_A": 4.11, "Voronoi_volume_A3": 13.4}, "nearest_atom_to_that_site_now_A": 1.98, "Cl_to_that_A": 1.98, "over_the_lowest_form_eV": {"r²SCAN": 0.0}}, {"form": "B", "Cl": {"neighbours_A": {"Mo": [2.41, 2.49, 2.68, 2.69, 3.11], "Si": [2.66, 2.67, 2.84, 2.93, 3.0, 3.0]}, "next_atom_beyond_those_A": 3.44, "Voronoi_volume_A3": 16.1, "from_the_nearest_Si_site_A": 0.42, "Bader_charge_e": -0.68}, "emptiest_Si_site_before_it_was_emptied": {"neighbours_A": {"Si": [2.58, 2.63, 2.63, 2.63, 2.63, 3.2, 3.2, 3.2, 3.2], "Mo": [2.6, 2.6, 2.6, 2.6, 2.62]}, "next_atom_beyond_those_A": 4.11, "Voronoi_volume_A3": 13.4}, "nearest_atom_to_that_site_now_A": 2.21, "Cl_to_that_A": 2.21, "over_the_lowest_form_eV": {"r²SCAN": 0.45}}, {"form": "C", "Cl": {"neighbours_A": {"Mo": [2.54, 2.54, 2.56, 2.56, 2.69], "Si": [2.64, 2.74, 2.74, 2.8, 2.8]}, "next_atom_beyond_those_A": 3.23, "Voronoi_volume_A3": 14.2, "from_the_nearest_Si_site_A": 0.08, "Bader_charge_e": -0.72}, "emptiest_Si_site_before_it_was_emptied": {"neighbours_A": {"Si": [2.58, 2.63, 2.63, 2.63, 2.63, 3.2, 3.2, 3.2, 3.2], "Mo": [2.6, 2.6, 2.6, 2.6, 2.62]}, "next_atom_beyond_those_A": 4.11, "Voronoi_volume_A3": 13.4}, "nearest_atom_to_that_site_now_A": 2.45, "Cl_to_that_A": 3.15, "over_the_lowest_form_eV": {"r²SCAN": 0.92}}], "main_hops": [{"hop": 1, "between_forms": ["B", "B"], "atoms_that_move_A": [["Cl", 1.8]], "Cl_at_the_top": {"neighbours_A": {"Mo": [2.32, 2.32], "Si": [2.71, 2.72, 2.73, 2.73]}, "next_atom_beyond_those_A": 3.25, "Voronoi_volume_A3": 17.3, "Bader_charge_e": -0.69}, "top_over_its_two_ends_eV": {"r²SCAN": [0.76, 0.76]}, "top_over_the_lowest_form_eV": {"r²SCAN": 1.21}}, {"hop": 2, "between_forms": ["B", "C"], "atoms_that_move_A": [["Si", 2.57]], "Si_at_the_top": {"neighbours_A": {"Si": [2.33, 2.4], "Mo": [2.37, 2.44, 2.67], "Cl": [2.88]}, "next_atom_beyond_those_A": 3.09, "Voronoi_volume_A3": 16.4, "Bader_charge_e": 0.0}, "top_over_its_two_ends_eV": {"r²SCAN": [1.07, 0.61]}, "top_over_the_lowest_form_eV": {"r²SCAN": 1.52}}], "lowest_route_in_any_direction": {"hops_in_a_repeat": 10, "repeat_A": 4.53, "highest_hop": 2, "migration_barrier_eV": {"r²SCAN": 1.52, "PBEsol": 1.41, "RPBE": 1.37}}}], "at_the_interface": [{"defect": "Cl in place of Si, with one Si vacancy", "searched": {"PET-MAD": {"starts": 233, "forms": 276, "paths": 857}, "r²SCAN": {"forms": 23, "paths": 8, "further_tops_looked_at": 68}}, "forms": [{"form": "A", "Cl": {"height_A": -1.19, "neighbours_A": {"Mo": [2.43, 2.44]}, "next_atom_beyond_those_A": 2.8, "Voronoi_volume_A3": 21.7, "from_the_nearest_Si_site_A": 1.51, "Bader_charge_e": -0.63}, "emptiest_Si_site_before_it_was_emptied": {"height_A": -2.0, "neighbours_A": {"Si": [2.54, 2.59, 2.61, 2.64], "Mo": [2.57, 2.61, 2.61, 2.62]}, "next_atom_beyond_those_A": 3.19, "Voronoi_volume_A3": 15.6}, "nearest_atom_to_that_site_now_A": 1.54, "Cl_to_that_A": 1.54, "over_the_lowest_form_eV": {"r²SCAN": 0.0}}, {"form": "B", "Cl": {"height_A": -1.19, "neighbours_A": {"Mo": [2.43, 2.46]}, "next_atom_beyond_those_A": 2.82, "Voronoi_volume_A3": 21.7, "from_the_nearest_Si_site_A": 1.47, "Bader_charge_e": -0.64}, "emptiest_Si_site_before_it_was_emptied": {"height_A": -2.0, "neighbours_A": {"Si": [2.54, 2.59, 2.61, 2.64], "Mo": [2.57, 2.61, 2.61, 2.62]}, "next_atom_beyond_those_A": 3.19, "Voronoi_volume_A3": 15.6}, "nearest_atom_to_that_site_now_A": 1.58, "Cl_to_that_A": 1.58, "over_the_lowest_form_eV": {"r²SCAN": 0.06}}, {"form": "C", "Cl": {"height_A": -0.86, "neighbours_A": {"Si": [2.45], "Mo": [2.52, 2.53, 2.67], "N": [2.71, 2.88]}, "next_atom_beyond_those_A": 3.15, "Voronoi_volume_A3": 18.0, "from_the_nearest_Si_site_A": 1.4, "Bader_charge_e": -0.61, "moment_muB": 0.01}, "emptiest_Si_site_before_it_was_emptied": {"height_A": 0.32, "neighbours_A": {"N": [1.83, 1.83, 1.84]}, "next_atom_beyond_those_A": 2.43, "Voronoi_volume_A3": 11.6}, "nearest_atom_to_that_site_now_A": 1.9, "Cl_to_that_A": 2.48, "over_the_lowest_form_eV": {"r²SCAN": 0.96}}, {"form": "D", "Cl": {"height_A": -0.56, "neighbours_A": {"Si": [2.2], "Mo": [2.27, 2.45], "N": [2.44]}, "next_atom_beyond_those_A": 2.73, "Voronoi_volume_A3": 16.4, "from_the_nearest_Si_site_A": 1.5, "Bader_charge_e": -0.76}, "emptiest_Si_site_before_it_was_emptied": {"height_A": -2.07, "neighbours_A": {"Mo": [2.55, 2.55, 2.57, 2.58], "Si": [2.55, 2.64, 2.64, 2.64, 2.94, 2.94, 2.98, 3.14, 3.14]}, "next_atom_beyond_those_A": 3.57, "Voronoi_volume_A3": 13.9}, "nearest_atom_to_that_site_now_A": 2.46, "Cl_to_that_A": 2.77, "over_the_lowest_form_eV": {"r²SCAN": 2.21}}], "main_hops": [{"hop": 1, "between_forms": ["one that isn't listed", "one that isn't listed"], "atoms_that_move_A": [["Si", 2.84], ["Cl", 1.25]], "Cl_at_the_top": {"height_A": -1.1, "neighbours_A": {"Si": [2.24, 2.33], "Mo": [2.49, 2.53]}, "next_atom_beyond_those_A": 2.82, "Voronoi_volume_A3": 17.1, "Bader_charge_e": -0.85}, "top_over_the_lowest_form_eV": {"r²SCAN": 2.5}}, {"hop": 2, "between_forms": ["C", "D"], "atoms_that_move_A": [["Si", 2.76], ["Cl", 1.01]], "Cl_at_the_top": {"height_A": -0.47, "neighbours_A": {"Si": [2.21], "Mo": [2.31, 2.37], "N": [2.41]}, "next_atom_beyond_those_A": 2.66, "Voronoi_volume_A3": 15.9, "Bader_charge_e": -0.74}, "top_over_its_two_ends_eV": {"r²SCAN": [1.59, 0.34]}, "top_over_the_lowest_form_eV": {"r²SCAN": 2.55}}], "lowest_route_along_[-111]": {"hops_in_a_repeat": 22, "repeat_A": {"[-111]": 4.54, "the normal to [-111]": 7.84}, "highest_hop": 2, "migration_barrier_eV": {"r²SCAN": 2.55, "PBEsol": 2.58, "RPBE": 2.31}}, "lowest_route_along_the_normal_to_[-111]": {"hops_in_a_repeat": 22, "repeat_A": {"[-111]": 4.54, "the normal to [-111]": 7.84}, "highest_hop": 2, "migration_barrier_eV": {"r²SCAN": 2.55, "PBEsol": 2.58, "RPBE": 2.31}}}], "result": {"in the perfect crystal": {"migration_barrier_eV": {"r²SCAN": 1.52, "PBEsol": 1.41, "RPBE": 1.37}}, "along [-111]": {"migration_barrier_eV": {"r²SCAN": 2.55, "PBEsol": 2.58, "RPBE": 2.31}}, "along the normal to [-111]": {"migration_barrier_eV": {"r²SCAN": 2.55, "PBEsol": 2.58, "RPBE": 2.31}}, "segregation_energy_eV_negative_if_bound": {"r²SCAN": -3.03, "PBEsol": -2.68, "RPBE": -2.87}, "easiest_top_over_the_lowest_state_in_the_perfect_crystal_eV": {"r²SCAN": -0.48, "PBEsol": -0.1, "RPBE": -0.56}, "easiest_direction_less_the_perfect_crystal_eV": {"r²SCAN": 1.03, "PBEsol": 1.17, "RPBE": 0.94}, "agreement": "The methods agree on the sign. In r²SCAN, PBEsol and RPBE the migration barrier is higher along the interface. They span 0.23 eV, or 20% of the largest.", "with_the_segregation_energy_counted": {"about": "That difference plus the segregation energy is the change in the activation energy of the flux that this defect carries, while it's dilute and in equilibrium with the perfect crystal. A strongly bound one soon fills its sites, and then gains less. Another defect may carry more.", "easiest_direction_less_the_perfect_crystal_eV": {"r²SCAN": -2.0, "PBEsol": -1.51, "RPBE": -1.93}, "agreement": "The methods agree on the sign. In r²SCAN, PBEsol and RPBE that flux has a lower activation energy along the interface. They span 0.49 eV, or 24% of the largest."}, "log10_rates": {"about": "The common logarithm of (kT/h) exp(−E/kT), per second, with that migration barrier as E. The prefactor is assumed, and entropies and correlation are left out, so it may be off by a few powers of ten. It's for a defect that is already there.", "at_100_C": {"easiest direction": {"r²SCAN": -21.5, "PBEsol": -22.0, "RPBE": -18.3, "spread": 3.7}, "perfect crystal": {"r²SCAN": -7.6, "PBEsol": -6.2, "RPBE": -5.6, "spread": 2.0}}, "at_400_C": {"easiest direction": {"r²SCAN": -5.9, "PBEsol": -6.2, "RPBE": -4.1, "spread": 2.1}, "perfect crystal": {"r²SCAN": 1.8, "PBEsol": 2.6, "RPBE": 2.9, "spread": 1.1}}}}, "structures": {"of": "Cl in place of Si, with one Si vacancy, at the interface, relaxed in r²SCAN", "cell_A": [[9.0347, 0.0, 0.0], [4.4959, 7.8367, 0.0], [1.022, 0.5919, 23.6454]], "interface_at_z_A": 11.82, "symbols": "Mo Mo Mo Mo Ti Ti Ti Ti Ti Ti Ti Ti Ti N N N N N N N N N Si Si Si Si Si Si Si Si Mo Mo Mo Mo Mo Mo Mo Mo Mo Mo Mo Mo Mo Mo Mo Mo Mo Mo Mo Mo N N N N N N N N N Ti Ti Ti Ti Ti Ti Ti Ti Ti N N N N N N N N N Ti Ti Ti Ti Ti Ti Ti Ti Ti N N N N N N N N N Mo Mo Si Si Si Si Si Si Si Si Si Si Si Si Si Si Si Si Si Si Si Si Si Si Si Si Si Si Si Si Si Si Si Si Si Si Si Si Si Si Si Si Si Si Cl", "lowest_form_A": [[4.51, 1.83, 22.25], [9.05, 1.76, 21.85], [6.72, 5.64, 22.26], [11.35, 5.63, 22.25], [7.48, 6.09, 19.26], [4.51, 0.9, 19.25], [5.97, 3.5, 19.18], [10.53, 6.09, 19.25], [7.52, 0.87, 19.2], [9.01, 3.48, 19.15], [4.49, 6.07, 19.18], [1.48, 0.88, 19.15], [2.99, 3.49, 19.2], [9.01, 5.1, 20.23], [10.59, 7.89, 20.31], [7.52, 2.63, 20.37], [12.02, 5.24, 20.22], [13.54, 7.84, 20.37], [10.52, 2.62, 20.31], [6.03, 5.24, 20.21], [7.39, 7.9, 20.23], [4.51, 2.61, 20.22], [6.8, 3.04, 22.03], [4.54, 4.38, 22.4], [11.23, 3.02, 22.0], [9.05, 4.55, 21.96], [8.98, 6.95, 22.47], [6.93, 8.21, 21.96], [13.53, 7.01, 22.03], [11.17, 8.22, 22.04], [9.15, 7.05, 0.81], [4.6, 7.05, 0.74], [6.89, 3.11, 0.74], [2.35, 3.11, 0.82], [10.27, 5.09, 3.04], [5.75, 5.08, 3.04], [8.02, 1.17, 3.01], [3.51, 1.16, 3.03], [2.37, 3.14, 5.28], [6.89, 3.13, 5.28], [4.62, 7.04, 5.28], [9.15, 7.05, 5.28], [3.49, 1.16, 7.48], [8.07, 1.19, 7.52], [5.76, 5.09, 7.53], [10.28, 5.08, 7.54], [9.22, 7.08, 9.68], [4.71, 6.95, 9.82], [6.89, 3.23, 9.82], [2.3, 3.17, 9.83], [4.52, 2.84, 12.98], [5.87, 5.17, 13.03], [7.45, 7.88, 13.18], [7.32, 2.7, 13.09], [9.1, 5.27, 13.04], [10.42, 7.66, 13.19], [10.71, 2.73, 13.08], [12.21, 5.16, 12.98], [13.52, 7.66, 13.12], [3.01, 1.71, 14.31], [4.49, 4.36, 14.47], [6.04, 6.97, 14.34], [6.0, 1.64, 14.22], [7.59, 4.4, 14.27], [8.85, 7.02, 14.37], [9.0, 1.73, 14.08], [10.5, 4.4, 14.37], [11.96, 6.98, 14.29], [4.5, 0.88, 15.51], [6.01, 3.48, 15.51], [7.48, 6.08, 15.56], [7.51, 0.87, 15.43], [9.01, 3.47, 15.46], [10.51, 6.09, 15.54], [1.47, 0.89, 15.48], [2.99, 3.48, 15.53], [4.48, 6.1, 15.54], [7.52, 7.83, 16.75], [4.49, 2.61, 16.74], [6.02, 5.24, 16.72], [10.48, 7.82, 16.73], [7.5, 2.59, 16.66], [9.0, 5.26, 16.73], [13.48, 7.84, 16.7], [10.51, 2.64, 16.68], [12.04, 5.22, 16.77], [9.0, 6.97, 17.99], [6.02, 1.74, 17.94], [7.52, 4.34, 17.92], [12.01, 6.99, 17.95], [9.0, 1.74, 17.93], [10.51, 4.35, 17.94], [5.98, 6.98, 17.93], [2.98, 1.75, 17.94], [4.5, 4.35, 17.97], [8.98, 3.32, 11.97], [1.46, 0.89, 12.0], [6.92, 0.53, 0.72], [4.63, 1.81, 0.77], [2.36, 0.54, 0.77], [9.11, 1.8, 0.67], [9.16, 4.4, 0.77], [6.85, 5.72, 0.87], [4.64, 4.44, 0.83], [11.38, 5.74, 0.77], [12.54, 6.4, 3.02], [10.26, 7.7, 3.05], [8.03, 6.4, 3.05], [5.73, 7.7, 3.03], [10.28, 2.47, 3.05], [8.01, 3.76, 3.03], [5.78, 2.48, 3.02], [3.48, 3.77, 3.05], [4.63, 4.44, 5.32], [11.4, 5.74, 5.31], [9.16, 4.44, 5.3], [6.87, 5.73, 5.3], [2.39, 0.52, 5.31], [9.14, 1.82, 5.33], [6.92, 0.53, 5.29], [4.64, 1.82, 5.3], [5.78, 2.47, 7.6], [3.49, 3.73, 7.61], [10.28, 2.46, 7.6], [8.02, 3.79, 7.58], [8.03, 6.4, 7.53], [5.76, 7.7, 7.58], [12.53, 6.43, 7.6], [10.29, 7.75, 7.55], [9.08, 1.75, 9.88], [2.51, 0.52, 9.75], [9.13, 4.54, 9.78], [6.93, 5.79, 9.75], [4.61, 4.38, 9.76], [11.46, 5.74, 9.79], [4.54, 6.14, 12.14], [9.67, 6.59, 12.0], [3.04, 3.53, 12.12], [6.02, 3.56, 12.16], [5.8, 1.22, 10.63]], "top_of_the_easiest_route_A": [[4.51, 1.83, 22.25], [9.05, 1.76, 21.85], [6.72, 5.64, 22.26], [11.35, 5.63, 22.25], [7.48, 6.09, 19.26], [4.51, 0.9, 19.25], [5.97, 3.5, 19.18], [10.53, 6.09, 19.25], [7.52, 0.87, 19.2], [9.01, 3.48, 19.15], [4.49, 6.07, 19.18], [1.48, 0.88, 19.15], [2.99, 3.49, 19.2], [9.01, 5.1, 20.23], [10.59, 7.89, 20.31], [7.52, 2.63, 20.37], [12.02, 5.24, 20.22], [13.54, 7.84, 20.37], [10.52, 2.62, 20.31], [6.03, 5.24, 20.21], [7.39, 7.9, 20.23], [4.51, 2.61, 20.22], [6.8, 3.04, 22.03], [4.54, 4.38, 22.4], [11.23, 3.02, 22.0], [9.05, 4.55, 21.96], [8.98, 6.95, 22.47], [6.93, 8.21, 21.96], [13.53, 7.01, 22.03], [11.17, 8.22, 22.04], [9.13, 7.04, 0.8], [4.58, 7.04, 0.73], [6.86, 3.1, 0.73], [2.33, 3.1, 0.8], [10.23, 5.07, 3.02], [5.71, 5.07, 3.02], [7.98, 1.15, 2.99], [3.46, 1.15, 3.02], [2.32, 3.1, 5.27], [6.84, 3.1, 5.24], [4.56, 7.03, 5.25], [9.08, 7.04, 5.26], [3.43, 1.13, 7.53], [7.97, 1.14, 7.51], [5.7, 5.07, 7.45], [10.18, 5.08, 7.48], [9.09, 7.02, 9.64], [4.54, 6.97, 9.78], [6.82, 3.1, 9.8], [2.1, 3.13, 9.68], [4.77, 2.76, 13.3], [5.85, 5.17, 13.0], [7.62, 7.76, 13.12], [7.4, 2.71, 13.13], [9.06, 5.34, 13.06], [10.39, 7.77, 13.22], [10.56, 2.66, 13.17], [12.19, 5.34, 13.16], [13.62, 7.71, 13.11], [3.0, 1.79, 14.24], [4.5, 4.35, 14.41], [6.14, 6.99, 14.26], [6.03, 1.67, 14.24], [7.62, 4.42, 14.34], [9.04, 6.95, 14.56], [9.0, 1.73, 14.18], [10.65, 4.43, 14.09], [11.97, 7.02, 14.27], [4.52, 0.91, 15.56], [6.05, 3.52, 15.58], [7.5, 6.1, 15.57], [7.54, 0.88, 15.51], [9.04, 3.5, 15.49], [10.57, 6.08, 15.54], [1.53, 0.87, 15.47], [3.01, 3.5, 15.5], [4.54, 6.12, 15.55], [7.52, 7.83, 16.76], [4.54, 2.61, 16.75], [6.06, 5.26, 16.74], [10.55, 7.86, 16.79], [7.5, 2.59, 16.72], [9.03, 5.24, 16.75], [13.55, 7.85, 16.7], [10.55, 2.64, 16.66], [12.02, 5.23, 16.73], [9.03, 6.97, 17.99], [6.03, 1.75, 17.97], [7.53, 4.35, 17.94], [12.05, 6.98, 17.95], [9.02, 1.75, 17.93], [10.54, 4.35, 17.94], [6.0, 6.98, 17.94], [2.99, 1.76, 17.93], [4.5, 4.36, 17.96], [8.99, 3.37, 12.04], [1.44, 1.05, 11.81], [6.9, 0.52, 0.7], [4.61, 1.8, 0.76], [2.34, 0.53, 0.76], [9.09, 1.79, 0.65], [9.14, 4.4, 0.76], [6.83, 5.71, 0.86], [4.62, 4.43, 0.82], [11.36, 5.73, 0.76], [12.5, 6.39, 3.0], [10.22, 7.68, 3.03], [7.98, 6.38, 3.04], [5.68, 7.68, 3.01], [10.24, 2.46, 3.02], [7.97, 3.75, 3.0], [5.74, 2.46, 3.0], [3.43, 3.75, 3.02], [4.57, 4.42, 5.28], [11.34, 5.72, 5.28], [9.1, 4.42, 5.27], [6.81, 5.71, 5.29], [2.33, 0.5, 5.26], [9.08, 1.79, 5.27], [6.86, 0.5, 5.27], [4.56, 1.79, 5.26], [5.77, 2.48, 7.45], [3.4, 3.8, 7.59], [10.19, 2.45, 7.54], [7.95, 3.76, 7.57], [7.93, 6.36, 7.51], [5.65, 7.66, 7.53], [12.48, 6.34, 7.58], [10.22, 7.68, 7.53], [6.79, 0.43, 9.79], [2.34, 0.21, 9.68], [8.95, 1.74, 9.93], [9.04, 4.56, 9.82], [6.72, 5.61, 9.74], [4.54, 2.3, 9.45], [11.34, 5.67, 9.78], [4.46, 6.14, 12.17], [9.09, 7.01, 12.13], [6.03, 3.51, 12.19], [3.43, 2.26, 11.36]]}, "run_times": ["search for forms and paths on the learned potential PET-MAD (140 atoms): 4,165 s on 16 vCPUs (AMD EPYC).", "r²SCAN relaxations of forms, paths and saddles in the DFT code, 16 runs (140 atoms): 11 to 235 s each on one H100.", "force constants on the learned potential PET-MAD, from which DFT's optimiser starts, 9 runs (140 atoms): 40 to 197 s each on 8 vCPUs (AMD EPYC, Intel Xeon).", "search for forms and paths on the learned potential PET-MAD, 16 runs (80 to 140 atoms): 2 to 2,308 s each on 8 vCPUs (AMD EPYC, Intel Xeon).", "r²SCAN single point, with a search for lower electronic states, in the DFT code, 8 runs (140 to 432 atoms): 44 to 69 s each on one H100.", "PBEsol stresses of the perfect crystal, for its lattice, in the DFT code (3 atoms): 20 s on 16 vCPUs (AMD EPYC).", "PBEsol single point, with a search for lower electronic states, in the DFT code, 6 runs (140 to 432 atoms): 23 to 44 s each on one H100.", "RPBE stresses of the perfect crystal, for its lattice, in the DFT code (3 atoms): 19 s on 16 vCPUs (AMD EPYC).", "RPBE single point, with a search for lower electronic states, in the DFT code, 6 runs (140 to 432 atoms): 24 to 35 s each on one H100.", "r²SCAN single point, with a search for lower electronic states, in the DFT code (141 atoms): 39 s on one H200.", "PBEsol single point, with a search for lower electronic states, in the DFT code (141 atoms): 22 s on one H200.", "RPBE single point, with a search for lower electronic states, in the DFT code (141 atoms): 22 s on one H200.", "r²SCAN relaxations of forms, paths and saddles in the DFT code, 5 runs (80 atoms): 193 to 1,184 s each on 8 vCPUs (AMD EPYC, AMD EPYC 9755, Intel Xeon, Intel Xeon Platinum 8259CL).", "r²SCAN single point, with a search for lower electronic states, in the DFT code, 8 runs (80 to 81 atoms): 231 to 564 s each on 8 vCPUs (AMD EPYC, AMD EPYC 9755, Intel Xeon 6975P-C).", "PBEsol single point, with a search for lower electronic states, in the DFT code, 5 runs (80 to 81 atoms): 141 to 217 s each on 8 vCPUs (AMD EPYC, AMD EPYC 9755, Intel Xeon).", "RPBE single point, with a search for lower electronic states, in the DFT code, 5 runs (80 to 81 atoms): 136 to 244 s each on 8 vCPUs (AMD EPYC, AMD EPYC 9755).", "r²SCAN relaxation (80 atoms): 69 s on 8 vCPUs (AMD EPYC).", "rev-vdW-DF2 stresses of the perfect crystal, for its lattice, in the DFT code (3 atoms): 36 s on 16 vCPUs (Intel Xeon).", "rev-vdW-DF2 single point, with a search for lower electronic states, in the DFT code, 2 runs (80 to 81 atoms): 119 to 162 s each on 8 vCPUs (AMD EPYC).", "r²SCAN relaxation (431 atoms): 20 s on one H100.", "rev-vdW-DF2 single point, with a search for lower electronic states, in the DFT code, 2 runs (431 to 432 atoms): 26 to 34 s each on one H100."]}